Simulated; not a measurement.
{"formula": "NiGaCm3S7", "space_group": "P6_3", "property": "Bader charges", "method": {"name": "r²SCAN, with Bader's analysis of the density", "program": "our DFT code", "known_error": "In our tests on over 100 crystals, our DFT code's and VASP's mean charges of an element differed by 0.01 e in the median, and by about 0.3 e at most, in perchlorates, where our DFT code's match a calculation with all the electrons."}, "notes": ["A Bader charge is not an oxidation state: in a salt it's usually smaller, and in an alloy it also counts how the atoms share the space.", "Our own script averages the atoms' charges, and gives any maximum of the density on a bond between two like atoms of a non-metal or metalloid to those atoms.", "The values leave out spin–orbit coupling.", "The remaining notes are on the crystal's structure and ground state.", "Nearly all the compounds of Cm from which the hull is built are copies of like elements' compounds, so a missing competing phase is likelier than usual.", "r²SCAN can choose the wrong magnetic order, or give one to a crystal that really has none."], "caution": "The crystal's structure or ground state is in some doubt; see the notes after the results.", "values": {"mean_charges_e": {"Ni": 0.82, "Ga": 1.32, "Cm": 1.89, "S": -1.11}, "mean_basin_volumes_Å3": {"Ni": 10.5, "Ga": 11.6, "Cm": 19.1, "S": 25.0}}, "structure": {"cell": {"a": 9.745, "c": 6.186}, "sites": [["Ni", "2a", 0, 0, 0], ["Ga", "2b", "1/3", "2/3", 0.0949], ["Cm", "6c", 0.1576, 0.7814, 0.6708], ["S", "2b", "1/3", "2/3", 0.4575], ["S", "6c", 0.0892, 0.5233, 0.9448], ["S", "6c", 0.099, 0.8706, 0.2601]], "relaxed_in": "r²SCAN", "starting_structure": "a guess, made by putting other elements into another crystal's structure, with its cell estimated from like compounds, by learned potentials and a fit to DFT's volumes"}, "ground_state": {"method": "r²SCAN", "program": "our DFT code", "energy_above_hull_meV_per_atom": 0, "magnetic_order": "antiferromagnetic"}, "notes_on_the_results": {"notes": ["The remaining notes are on the crystal's structure and ground state.", "Without a U, the gap in r²SCAN of a compound with moments on an open d shell can be several times too narrow."]}, "run_times": {"this_property": ["Our DFT code, r²SCAN single point with Bader charges (48 atoms, 40 k-points, spin-polarised): 10 min on 16 vCPUs (Intel Xeon)."]}}